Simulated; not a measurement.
{"formula": "Ac2Br5", "space_group": "P2_1/m", "property": "orbital make-up of the electronic states", "method": {"name": "r²SCAN+rVV10, with Löwdin's projections of the states", "program": "our DFT code", "known_error": "In our tests on 61 crystals, our DFT code and VASP agreed within 0.05 eV on a centre and 1 point on a share nine times in ten, but another choice of orbitals often changes a share by 10 to 60% of itself, and typically moves a centre by 0.1 eV, or by 0.3 for an early metal's d and 0.7 for a metal's p."}, "notes": ["Our DFT code projects the states on free atoms' orbitals, made orthogonal by Löwdin's method, and our own script averages over energy, so counts and shares are approximate.", "A shell's centre is the mean energy of the middle 80% of its filled states, over all its element's atoms, and its marks are the means around their 10% and 90% points. Its count includes its share of the bonds, so a formally empty shell has one too.", "Energies are from the valence-band top, and states are counted down to −12 eV, or −17 for Ac 6d and Br 4p. A shell may have gaps between its marks, so its centre is a mean and needn't be a level. Weight in a distant band can pull a mark far out, and the centre too.", "The shares of the highest filled and the lowest empty state are means over any states that are degenerate with them. Those within 0.3 eV can differ, since a flatter band nearby can outweigh that state.", "The rest of the states lies in shells that aren't named, such as most elements' outer s, or in no orbital, as between the atoms. Most metals' empty p shells aren't projected on, so their neighbours' counts and shares take in part of that weight.", "The d shell of Ac is wide enough to take in part of the neighbours' states, so its weight in the filled states can be too high.", "The f shell of Ac is empty in the free atom, so its count is mixed in from other states, and its weight in the filled states depends much on the projection.", "r²SCAN puts the empty f levels of Ac too low, so their share of the lowest empty states can be too high.", "These states are calculated without spin–orbit coupling, which would split Br 4p.", "The remaining notes are on the crystal's structure and ground state.", "r²SCAN+rVV10 can choose the wrong magnetic order, or give one to a crystal that really has none."], "caution": "The crystal's structure or ground state is in some doubt; see the notes after the results.", "values": {"filled_shells": {"Ac 6d": {"electrons_per_atom": 1.7, "centre_eV": null, "lower_mark_eV": null, "upper_mark_eV": -0.1}, "Ac 5f": {"electrons_per_atom": 0.4, "centre_eV": -4.4, "lower_mark_eV": -5.6, "upper_mark_eV": -1.7}, "Br 4p": {"electrons_per_atom": 5.3, "centre_eV": -4.6, "lower_mark_eV": -5.7, "upper_mark_eV": -3.7}}, "shares_within_0.3_eV_of_the_valence_band_top_percent": {"Ac 6d": 70, "Br 4p": 10, "Ac 5f": 8, "the rest": 12}, "shares_within_0.3_eV_of_the_conduction_band_bottom_percent": {"Ac 6d": 81, "Br 4p": 6, "Ac 5f": 3, "the rest": 10}, "shares_of_the_highest_filled_state_percent": {"Ac 6d": 75, "Br 4p": 9, "Ac 5f": 8, "the rest": 8}, "shares_of_the_lowest_empty_state_percent": {"Ac 6d": 81, "Br 4p": 7, "Ac 5f": 1, "the rest": 11}}, "structure": {"cell": {"a": 7.958, "b": 4.457, "c": 13.668, "beta": 92.27}, "sites": [["Ac", "2e", 0.0702, 0.25, 0.3382], ["Ac", "2e", 0.5708, 0.25, 0.8365], ["Br", "2e", 0.1528, 0.25, 0.1148], ["Br", "2e", 0.183, 0.25, 0.7325], ["Br", "2e", 0.4597, 0.25, 0.3264], ["Br", "2e", 0.6502, 0.25, 0.0693], ["Br", "2e", 0.8094, 0.25, 0.5102]], "relaxed_in": "r²SCAN+rVV10", "starting_structure": "a guess, made by putting other elements into another crystal's structure, and relaxing or resizing it with learned potentials"}, "ground_state": {"method": "r²SCAN+rVV10", "program": "our DFT code", "energy_above_hull_meV_per_atom": 38, "magnetic_order": "antiferromagnetic"}, "notes_on_the_results": {"notes": ["Part of Ac 6d lies far down, among the s bands, which pull its lower mark down to −10.7 eV, and can pull its centre too, which comes out at −4.31 eV, so neither is given as a value.", "The remaining notes are on the crystal's structure and ground state.", "Each spin is spread over several atoms or lies between them. The spin density's absolute value adds up to 1.00 μB per formula unit, and the moments within atomic spheres, without their signs, to 0.29. The state that counts as parallel spins has a net moment of 1.00 μB per formula unit.", "Where a spin is spread over several atoms, as here, the gap in r²SCAN+rVV10 was typically about half of HSE06's in our tests."]}, "run_times": {"this_property": ["Our DFT code, r²SCAN+rVV10 single point with density of states (28 atoms, 63 k-points, 208-point k-mesh for the density of states, spin-polarised): 13 min on 16 vCPUs (Intel Xeon)."]}}